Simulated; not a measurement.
{"material": "I4/mmm Na₂HgO₂(001) on Pna2₁ MgGeN₂(010)", "family": "junctions of semiconductors and insulators", "design": {"substrate": "MgGeN2", "film": "Na2HgO2", "fit": 1}, "method": "One abrupt interface between two stoichiometric slabs in vacuum, at 0 K, with the film strained to the substrate. Indices are on the axes of each space group's standard setting. Each crystal was relaxed beforehand in r²SCAN+rVV10 in VASP. The learned potential PET-MAD ranked its faces and endings, and with D3 chose the arrangement, and but for magnetic metals and some other magnets set the film's thinning and inner displacements and each slab's far face, which DFT holds as they are. r²SCAN+rVV10 in our DFT code (PAW, 480 eV, dipole correction) relaxed up to 6 Å on each side of the interface, and the same atoms of each slab alone, for up to three pairs of endings. The values are those of the pair with the highest work of separation less the cost of its two cuts, which is the potential's less what the bare slabs gain in DFT. Band edges are those of the unstrained bulk crystals in HSE06, plus any spin–orbit shift from r²SCAN in VASP, lined up by the atoms' potentials in each slab's middle, and followed to the interface along any field there.", "check_against_measurements": {"summary": "The valence offsets were compared with published measurements on 103 pairs, whatever face was measured, and the conduction offsets on 40, many of them derived from measured gaps. They were 0.91 and 0.93 eV off (root mean square). Half of the valence offsets were within 0.38 eV, but 19 missed by over 1 eV, and the worst by 3.9 eV. Sorted afterwards, those with a face that is said to be made neutral by a partly filled plane, or with a warning of a field, did no better than predicting no change, and those with a gap of over 6 eV were about 1.2 eV off. The work and the dipole are unchecked. About a fifth of the library was added after this comparison: most of its magnets, ordered alloys and semimetals, every crystal of over 24 atoms, and those with Pr, Nd or a noble gas.", "properties": {"valence offset": {"bar": "missed, with a mean error in a change of 0.92 eV, against a bar of 0.35 and 1.76 for predicting no change", "least_change_taken_as_resolved": "0.95 eV"}, "conduction offset": {"bar": "missed, with a mean error in a change of 0.70 eV, against a bar of 0.35 and 1.42 for predicting no change", "least_change_taken_as_resolved": "0.95 eV"}}}, "known_limit": "Our DFT code often warns that a k-mesh, which is shifted off Γ, lacks the crystal's symmetry. For 107 bulk crystals with that warning, the HSE06 gaps were within 0.1 eV of VASP's. Its effect on the slabs is untested.", "warnings": ["Nothing tests how far the two crystals would react in time, or whether this interface could be grown. Other faces, endings or oxygen contents can give very different values."], "substrate": {"formula": "MgGeN2", "space_group": "Pna2_1", "lattice_lengths_A": [5.491, 6.593, 5.162], "face": "(010)", "cells_in_the_ending": 1, "outer_planes_before_relaxing": "MgGeN₂, MgGeN₂ at 1.8 Å", "on_the_relaxed_bare_face": "each element's outermost atom lies at a depth of 0.0 Å for N, 0.2 Å for Mg and 0.4 Å for Ge", "hse06_gap_eV": 4.17, "r2scan_rvv10_gap_without_spin_orbit_coupling_eV": 3.33, "spin_orbit_coupling_included": true, "bare_ionisation_energy_eV": 6.53, "bare_electron_affinity_eV": 2.37}, "film": {"formula": "Na2HgO2", "space_group": "I4/mmm", "lattice_lengths_A": [3.349, 3.349, 13.312], "face": "(001)", "cells_in_the_ending": 1, "outer_planes_before_relaxing": "Na, O at 0.4 Å, Hg at 2.4 Å", "on_the_relaxed_bare_face": "each element's outermost atom lies at a depth of 0.0 Å for Na, 0.3 Å for O and 2.3 Å for Hg", "note": "The lattice lengths are the unstrained crystal's, and the bare levels the strained film's.", "hse06_gap_eV": 2.79, "r2scan_rvv10_gap_without_spin_orbit_coupling_eV": 1.97, "spin_orbit_coupling_included": true, "bare_ionisation_energy_eV": 4.49, "bare_electron_affinity_eV": 1.7}, "fit": "5 cells of Na₂HgO₂(001) on 2 of MgGeN₂(010), with [2-10] along [101], in 56.7 Å² and 171 atoms; the film is strained by +3.7% and −2.5% in the plane and +0.1% along its normal", "values": {"valence_offset_eV": 0.2, "conduction_offset_eV": -1.18, "work_of_separation_J_per_m2": 0.57, "shortest_distance_across_A": 2.06, "interface_dipole_eV": -1.85, "alignment": "straddling (type I), with the lower conduction edge in Na₂HgO₂ and the higher valence edge in Na₂HgO₂"}, "standard_errors": {}, "definitions": {"valence_offset_eV": "The film's valence edge less the substrate's.", "conduction_offset_eV": "The film's conduction edge less the substrate's.", "work_of_separation_J_per_m2": "The energy to part the interface into two relaxed slabs, with the film still strained.", "shortest_distance_across_A": "The shortest distance between an atom of the substrate and one of the film.", "interface_dipole_eV": "How far joining raises the film's levels against the substrate's, from where a common vacuum level puts them."}, "search": ["the learned potential PET-MAD, with D3's dispersion, relaxed 32 placings of 2 pairs of endings, and has a work of separation of 0.69 J/m² for this one", "MgGeN₂ ends, before relaxing and in one cell of its face, in MgGeN₂, MgGeN₂ at 1.8 Å", "Na₂HgO₂ ends, before relaxing and in one cell of its face, in Na, O at 0.4 Å, Hg at 2.4 Å"], "other_endings": ["in the same DFT with MgGeN₂ ending in another arrangement of the same planes, which ranks 0.11 J/m² behind: valence offset −0.02 eV, conduction offset −1.39 eV, dipole −2.03 eV and work of separation 0.56 J/m², with a bare ionisation energy of 6.50 eV for MgGeN₂ and O–Mg nearest across (its joined cell's furthest atom, of O, moved 0.68 Å)"], "bonding": "shortest distance across 2.06 Å (O–Mg, the film's atom first); contacts within 1.17 times their covalent radii and 0.7 Å of both atoms' shortest: O–Mg 3.5 per nm² at 2.06–2.09 Å, Na–N 8.8 per nm² at 2.36–2.75 Å, Na–Mg 1.8 per nm² at 2.76 Å, Na–Ge 5.3 per nm² at 2.90–3.24 Å", "structure": {"cell_A": [[5.162, 5.491, 0.0], [-5.162, 5.491, 0.0], [0.0, 0.0, 51.84]], "symbols": "N Ge Mg N N Mg Ge N N Ge Mg N N Mg Ge N N Ge Mg N N Mg Ge N N Ge Mg N N Mg Ge N N Ge Mg N N Mg Ge N N Ge Mg N N Mg Ge N N Ge Mg N N Mg Ge N N Ge Mg N N Mg Ge N N Ge Mg N N Mg Ge N N Ge Mg N N Mg Ge N N Ge Mg N N Mg Ge N N Ge Mg N N Mg Ge N Na O Hg O Na Na O Hg O Na Na O Hg O Na Na O Hg O Na Na O Hg O Na Na O Hg O Na Na O Hg O Na Na O Hg O Na Na O Hg O Na Na O Hg O Na Na O Hg O Na Na O Hg O Na Na O Hg O Na Na O Hg O Na Na O Hg O Na", "substrate_atoms": 96, "positions_from_the_learned_potential_A": [[-2.08, 7.74, 6.73], [-2.7, 6.17, 7.17], [-0.08, 7.74, 6.89], [-4.45, 5.85, 7.01], [3.29, 5.14, 8.41], [2.57, 3.25, 8.46], [-0.02, 10.58, 8.52], [0.48, 3.3, 8.63], [0.49, 0.56, 10.04], [-0.05, 7.84, 10.15], [-2.58, 5.96, 10.21], [-1.9, 7.92, 10.27], [0.68, 3.08, 11.69], [-0.0, 10.51, 11.8], [2.54, 3.15, 11.81], [3.07, 4.94, 11.93], [-2.09, 7.69, 13.34], [-2.62, 5.9, 13.45], [-0.0, 7.77, 13.47], [-4.48, 5.82, 13.57], [3.26, 5.16, 14.99], [2.58, 3.21, 15.09], [-0.04, 10.58, 15.11], [0.49, 3.3, 15.23], [0.49, 0.55, 16.63], [-0.04, 7.83, 16.75], [-2.58, 5.96, 16.77], [-1.9, 7.91, 16.87], [0.68, 3.08, 18.29], [-0.0, 10.51, 18.39], [2.54, 3.15, 18.41], [3.07, 4.94, 18.52], [-2.09, 7.69, 19.93], [-2.62, 5.9, 20.04], [-0.0, 7.77, 20.06], [-4.48, 5.82, 20.19], [3.26, 5.18, 21.59], [2.57, 3.24, 21.63], [-0.05, 10.61, 21.75], [0.49, 3.3, 21.81], [0.48, 0.58, 23.27], [-0.06, 7.81, 23.3], [-2.61, 6.01, 23.33], [-1.91, 7.9, 23.43], [0.73, 3.26, 24.84], [0.18, 10.45, 25.22], [2.51, 3.53, 24.67], [3.24, 5.04, 25.12], [-2.08, 2.25, 6.73], [2.46, 6.17, 7.17], [-0.08, 2.25, 6.89], [0.71, 5.85, 7.01], [-1.88, 5.14, 8.41], [-2.59, 3.25, 8.46], [-0.02, 5.09, 8.52], [0.48, 8.79, 8.63], [0.49, 6.05, 10.04], [-0.05, 2.35, 10.15], [2.59, 5.96, 10.21], [-1.9, 2.43, 10.27], [0.68, 8.57, 11.69], [-0.0, 5.02, 11.8], [-2.62, 3.15, 11.81], [-2.09, 4.94, 11.93], [3.07, 7.69, 13.34], [2.54, 5.9, 13.45], [-0.0, 2.28, 13.47], [0.68, 5.82, 13.57], [-1.9, 5.16, 14.99], [-2.58, 3.21, 15.09], [-0.04, 5.09, 15.11], [0.49, 8.79, 15.23], [0.49, 6.04, 16.63], [-0.04, 2.34, 16.75], [2.58, 5.96, 16.77], [-1.9, 2.42, 16.87], [0.68, 8.57, 18.29], [-0.0, 5.02, 18.39], [-2.62, 3.15, 18.41], [-2.09, 4.94, 18.52], [3.07, 7.69, 19.93], [2.54, 5.9, 20.04], [-0.0, 2.28, 20.06], [0.69, 5.82, 20.18], [-1.89, 5.17, 21.57], [-2.57, 3.22, 21.62], [-0.04, 5.08, 21.73], [0.49, 8.81, 21.82], [0.44, 6.02, 23.27], [0.02, 2.38, 23.37], [2.59, 5.99, 23.42], [-1.85, 2.39, 23.39], [0.68, 8.47, 24.83], [-0.27, 5.16, 25.2], [-2.77, 3.38, 24.55], [-2.29, 4.97, 25.04], [-3.02, 6.89, 45.11], [-4.05, 4.7, 44.8], [3.18, 3.6, 42.8], [3.19, 3.6, 40.82], [-3.01, 6.89, 40.46], [3.19, 3.6, 38.54], [-3.01, 6.89, 38.17], [-3.01, 6.89, 36.17], [-3.01, 6.89, 34.17], [3.19, 3.6, 33.8], [-3.01, 6.88, 31.83], [-4.06, 4.7, 31.22], [-1.96, 8.87, 29.63], [-1.96, 8.63, 27.67], [-3.06, 6.75, 26.94], [4.21, 5.79, 45.11], [3.18, 3.6, 44.8], [0.09, 2.5, 42.8], [0.09, 2.5, 40.82], [4.22, 5.8, 40.46], [0.09, 2.5, 38.54], [4.22, 5.8, 38.17], [4.22, 5.8, 36.17], [4.22, 5.8, 34.17], [0.09, 2.5, 33.8], [4.2, 5.79, 31.89], [3.2, 3.6, 31.59], [0.06, 2.46, 29.64], [0.01, 2.45, 27.68], [3.85, 6.07, 27.23], [-1.98, 3.6, 45.11], [2.14, 6.89, 44.8], [-0.95, 5.79, 42.8], [-0.94, 5.8, 40.82], [-1.97, 3.6, 40.46], [-0.94, 5.8, 38.54], [-1.97, 3.6, 38.17], [-1.97, 3.6, 36.17], [-1.97, 3.6, 34.17], [-0.94, 5.8, 33.8], [-1.99, 3.62, 31.82], [2.14, 6.89, 31.63], [-0.73, 5.75, 29.2], [-0.56, 5.62, 27.18], [-1.96, 3.7, 27.31], [0.08, 7.99, 45.11], [-0.95, 5.79, 44.8], [-4.04, 4.7, 42.8], [-4.04, 4.7, 40.82], [0.09, 7.99, 40.46], [-4.04, 4.7, 38.54], [0.09, 7.99, 38.17], [0.09, 7.99, 36.17], [0.09, 7.99, 34.17], [-4.04, 4.7, 33.8], [0.09, 8.0, 31.87], [-0.94, 5.82, 31.18], [-4.26, 4.82, 29.24], [-4.41, 4.9, 27.22], [0.09, 7.97, 27.05], [1.11, 4.7, 45.11], [0.08, 2.5, 44.8], [2.15, 6.89, 42.8], [2.16, 6.89, 40.82], [1.12, 4.7, 40.46], [2.16, 6.89, 38.54], [1.12, 4.7, 38.17], [1.12, 4.7, 36.17], [1.12, 4.7, 34.17], [2.16, 6.89, 33.8], [1.13, 4.69, 31.87], [0.09, 2.5, 31.62], [2.12, 7.04, 29.67], [2.07, 7.24, 27.72], [1.33, 4.28, 27.32]], "relaxed_positions_A": [[-2.08, 7.74, 6.73], [-2.7, 6.17, 7.17], [-0.08, 7.74, 6.89], [-4.45, 5.85, 7.01], [3.29, 5.14, 8.41], [2.57, 3.25, 8.46], [-0.02, 10.58, 8.52], [0.48, 3.3, 8.63], [0.49, 0.56, 10.04], [-0.05, 7.84, 10.15], [-2.58, 5.96, 10.21], [-1.9, 7.92, 10.27], [0.68, 3.08, 11.69], [-0.0, 10.51, 11.8], [2.54, 3.15, 11.81], [3.07, 4.94, 11.93], [-2.09, 7.69, 13.34], [-2.62, 5.9, 13.45], [-0.0, 7.77, 13.47], [-4.48, 5.82, 13.57], [3.26, 5.16, 14.99], [2.58, 3.21, 15.09], [-0.04, 10.58, 15.11], [0.49, 3.3, 15.23], [0.49, 0.55, 16.63], [-0.04, 7.83, 16.75], [-2.58, 5.96, 16.77], [-1.9, 7.91, 16.87], [0.68, 3.08, 18.29], [-0.0, 10.51, 18.39], [2.54, 3.15, 18.41], [3.07, 4.94, 18.52], [-2.09, 7.69, 19.93], [-2.62, 5.9, 20.04], [-0.0, 7.77, 20.06], [-4.48, 5.82, 20.19], [3.25, 5.18, 21.6], [2.57, 3.23, 21.64], [-0.05, 10.6, 21.75], [0.49, 3.29, 21.81], [0.48, 0.57, 23.28], [-0.06, 7.8, 23.3], [-2.62, 6.0, 23.34], [-1.91, 7.9, 23.44], [0.72, 3.26, 24.84], [0.17, 10.44, 25.23], [2.5, 3.52, 24.67], [3.22, 5.03, 25.16], [-2.08, 2.25, 6.73], [2.46, 6.17, 7.17], [-0.08, 2.25, 6.89], [0.71, 5.85, 7.01], [-1.88, 5.14, 8.41], [-2.59, 3.25, 8.46], [-0.02, 5.09, 8.52], [0.48, 8.79, 8.63], [0.49, 6.05, 10.04], [-0.05, 2.35, 10.15], [2.59, 5.96, 10.21], [-1.9, 2.43, 10.27], [0.68, 8.57, 11.69], [-0.0, 5.02, 11.8], [-2.62, 3.15, 11.81], [-2.09, 4.94, 11.93], [3.07, 7.69, 13.34], [2.54, 5.9, 13.45], [-0.0, 2.28, 13.47], [0.68, 5.82, 13.57], [-1.9, 5.16, 14.99], [-2.58, 3.21, 15.09], [-0.04, 5.09, 15.11], [0.49, 8.79, 15.23], [0.49, 6.04, 16.63], [-0.04, 2.34, 16.75], [2.58, 5.96, 16.77], [-1.9, 2.42, 16.87], [0.68, 8.57, 18.29], [-0.0, 5.02, 18.39], [-2.62, 3.15, 18.41], [-2.09, 4.94, 18.52], [3.07, 7.69, 19.93], [2.54, 5.9, 20.04], [-0.0, 2.28, 20.06], [0.68, 5.82, 20.18], [-1.9, 5.16, 21.57], [-2.58, 3.22, 21.63], [-0.04, 5.08, 21.73], [0.49, 8.8, 21.81], [0.45, 6.02, 23.27], [0.01, 2.37, 23.37], [2.58, 5.99, 23.43], [-1.86, 2.38, 23.4], [0.67, 8.48, 24.82], [-0.26, 5.16, 25.2], [-2.77, 3.38, 24.57], [-2.29, 4.97, 25.05], [-3.01, 6.9, 45.17], [-4.05, 4.71, 44.85], [3.18, 3.61, 42.86], [3.19, 3.61, 40.88], [-3.0, 6.91, 40.52], [3.19, 3.61, 38.6], [-3.0, 6.91, 38.23], [-3.0, 6.91, 36.23], [-3.0, 6.91, 34.23], [3.19, 3.61, 33.86], [-3.0, 6.87, 31.85], [-4.05, 4.7, 31.23], [-1.95, 8.87, 29.7], [-1.95, 8.59, 27.76], [-3.06, 6.75, 26.96], [4.21, 5.81, 45.17], [3.18, 3.61, 44.85], [0.09, 2.51, 42.86], [0.09, 2.51, 40.88], [4.22, 5.81, 40.52], [0.09, 2.51, 38.6], [4.22, 5.81, 38.23], [4.22, 5.81, 36.23], [4.22, 5.81, 34.23], [0.09, 2.51, 33.86], [4.21, 5.8, 31.92], [3.2, 3.62, 31.65], [0.07, 2.48, 29.68], [0.03, 2.47, 27.72], [3.86, 6.11, 27.25], [-1.98, 3.61, 45.17], [2.15, 6.9, 44.85], [-0.94, 5.81, 42.86], [-0.94, 5.81, 40.88], [-1.97, 3.61, 40.52], [-0.94, 5.81, 38.6], [-1.97, 3.61, 38.23], [-1.97, 3.61, 36.23], [-1.97, 3.61, 34.23], [-0.94, 5.81, 33.86], [-1.98, 3.65, 31.85], [2.15, 6.9, 31.69], [-0.71, 5.77, 29.2], [-0.53, 5.62, 27.18], [-1.94, 3.71, 27.32], [0.08, 8.0, 45.17], [-0.95, 5.81, 44.85], [-4.04, 4.71, 42.86], [-4.04, 4.71, 40.88], [0.09, 8.0, 40.52], [-4.04, 4.71, 38.6], [0.09, 8.0, 38.23], [0.09, 8.0, 36.23], [0.09, 8.0, 34.23], [-4.04, 4.71, 33.86], [0.09, 8.01, 31.9], [-0.92, 5.84, 31.18], [-4.26, 4.82, 29.25], [-4.42, 4.91, 27.24], [0.1, 7.98, 27.06], [1.12, 4.71, 45.17], [0.08, 2.51, 44.85], [2.15, 6.9, 42.86], [2.16, 6.91, 40.88], [1.12, 4.71, 40.52], [2.16, 6.91, 38.6], [1.12, 4.71, 38.23], [1.12, 4.71, 36.23], [1.12, 4.71, 34.23], [2.16, 6.91, 33.86], [1.13, 4.71, 31.91], [0.1, 2.51, 31.65], [2.12, 7.07, 29.74], [2.07, 7.28, 27.8], [1.38, 4.29, 27.31]], "largest_force_eV_per_A": 0.044}, "run_times": ["structure search with the learned potential PET-MAD and D3 (171 atoms): 374 s on 16 vCPUs (AMD EPYC).", "r²SCAN+rVV10 potentials and edges of a bulk crystal in our DFT code, 2 runs (5 to 16 atoms): 4 to 9 s each on 16 vCPUs (AMD EPYC).", "HSE06 band edges of a bulk crystal in our DFT code, 2 runs (5 to 16 atoms): 7 to 14 s each on 16 vCPUs (AMD EPYC).", "r²SCAN+rVV10 relaxation of a slab in our DFT code, 5 runs (75 to 171 atoms): 49 to 213 s each on 16 vCPUs (AMD EPYC, Intel Xeon).", "r²SCAN+rVV10 single point of a slab in our DFT code, 5 runs (75 to 171 atoms): 61 to 291 s each on 16 vCPUs (AMD EPYC)."]}